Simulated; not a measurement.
{"series": "Ordered monolayers: R–PO(OH)₂ → RPO₃H* + ½ H₂; bare Mo(110); 2.38 molecules per nm²", "what_changes": "the tail", "about": "These values are gathered from the members' own records, and the series may have further members that aren't given here. A pair of members is compared in the methods that have both. The methods disagree on it if two put it in opposite orders, each by more than any stated margin, and it's otherwise too close to tell if one is within that margin. Signs are counted likewise. A percentage is null where the mean size is within the margin. Agreement between methods doesn't show that they're right.", "quantities": [{"quantity": "the energy of the equation, per molecule, in eV", "methods_and_checks": ["Plane-wave PAW DFT in VASP 6.6.1, at 0 K with no vibrations. rev-vdW-DF2 relaxed the structures, and r²SCAN+rVV10, optB88-vdW and BEEF-vdW are single points on those. These calculations missed our marks against measured monolayers, as their changes of work function are off by 69 to 87%, mostly too negative, and their energies are unchecked. A second, harder search of 55 random layers found a packing over 0.1 eV lower for 3 of them, by up to 0.3 eV (16%). It moved their changes of work function, which depend strongly on the packing, by about 0.14 eV (12%) on average, and by up to 1.6 eV."], "members": [{"member": "R = 1H,1H,2H,2H-perfluorohexyl", "rev-vdW-DF2": -3.11, "r²SCAN+rVV10": -3.41, "optB88-vdW": -3.46, "BEEF-vdW": -2.73}, {"member": "R = 1H,1H,2H,2H-perfluorodecyl", "rev-vdW-DF2": -3.27, "r²SCAN+rVV10": -3.61, "optB88-vdW": -3.81, "BEEF-vdW": -3.08}], "agreement": {"margin": 0.1, "all methods": {"on_each_member's_sign": {"agree": 2, "disagree": 0}, "on_each_pair's_order": {"agree": 1, "disagree": 0}}, "r²SCAN+rVV10 against rev-vdW-DF2": {"on_each_member's_sign": {"agree": 2, "disagree": 0}, "on_each_pair's_order": {"agree": 1, "disagree": 0}, "mean_difference": -0.32, "mean_absolute_difference_as_percent_of_the_mean_size": 10.0, "mean_absolute_difference_in_changes_between_members_as_percent_of_their_mean_size": 25.0}, "optB88-vdW against rev-vdW-DF2": {"on_each_member's_sign": {"agree": 2, "disagree": 0}, "on_each_pair's_order": {"agree": 1, "disagree": 0}, "mean_difference": -0.445, "mean_absolute_difference_as_percent_of_the_mean_size": 13.9, "mean_absolute_difference_in_changes_between_members_as_percent_of_their_mean_size": 118.7}, "BEEF-vdW against rev-vdW-DF2": {"on_each_member's_sign": {"agree": 2, "disagree": 0}, "on_each_pair's_order": {"agree": 1, "disagree": 0}, "mean_difference": 0.285, "mean_absolute_difference_as_percent_of_the_mean_size": 8.9, "mean_absolute_difference_in_changes_between_members_as_percent_of_their_mean_size": 118.7}}}, {"quantity": "the change of work function, in eV", "methods_and_checks": ["Plane-wave PAW DFT in VASP 6.6.1, at 0 K with no vibrations. rev-vdW-DF2 relaxed the structures, and r²SCAN+rVV10, optB88-vdW and BEEF-vdW are single points on those. These calculations missed our marks against measured monolayers, as their changes of work function are off by 69 to 87%, mostly too negative, and their energies are unchecked. A second, harder search of 55 random layers found a packing over 0.1 eV lower for 3 of them, by up to 0.3 eV (16%). It moved their changes of work function, which depend strongly on the packing, by about 0.14 eV (12%) on average, and by up to 1.6 eV."], "members": [{"member": "R = 1H,1H,2H,2H-perfluorohexyl", "rev-vdW-DF2": -0.02, "r²SCAN+rVV10": -0.07, "optB88-vdW": 0.0, "BEEF-vdW": 0.1}, {"member": "R = 1H,1H,2H,2H-perfluorodecyl", "rev-vdW-DF2": -0.78, "r²SCAN+rVV10": -0.84, "optB88-vdW": -0.76, "BEEF-vdW": -0.66}], "agreement": {"margin": 0.3, "all methods": {"on_each_member's_sign": {"agree": 1, "disagree": 0, "too_close_to_tell": 1}, "on_each_pair's_order": {"agree": 1, "disagree": 0}}, "r²SCAN+rVV10 against rev-vdW-DF2": {"on_each_member's_sign": {"agree": 1, "disagree": 0, "too_close_to_tell": 1}, "on_each_pair's_order": {"agree": 1, "disagree": 0}, "mean_difference": -0.055, "mean_absolute_difference_as_percent_of_the_mean_size": 13.7, "mean_absolute_difference_in_changes_between_members_as_percent_of_their_mean_size": 1.3}, "optB88-vdW against rev-vdW-DF2": {"on_each_member's_sign": {"agree": 1, "disagree": 0, "too_close_to_tell": 1}, "on_each_pair's_order": {"agree": 1, "disagree": 0}, "mean_difference": 0.02, "mean_absolute_difference_as_percent_of_the_mean_size": 5.0, "mean_absolute_difference_in_changes_between_members_as_percent_of_their_mean_size": 0.0}, "BEEF-vdW against rev-vdW-DF2": {"on_each_member's_sign": {"agree": 1, "disagree": 0, "too_close_to_tell": 1}, "on_each_pair's_order": {"agree": 1, "disagree": 0}, "mean_difference": 0.12, "mean_absolute_difference_as_percent_of_the_mean_size": 30.0, "mean_absolute_difference_in_changes_between_members_as_percent_of_their_mean_size": 0.0}}}]}